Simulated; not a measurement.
{"material": "Pm-3m HfIr₃(111) on C2/c Ta₂O₅(100)", "family": "metals on semiconductors and insulators", "design": {"substrate": "Ta2O5", "film": "HfIr3", "fit": 1}, "method": "One abrupt interface between two stoichiometric slabs in vacuum, at 0 K, with the film strained to the substrate. Indices are on the axes of each space group's standard setting. Each crystal was relaxed beforehand in r²SCAN+rVV10 in VASP. The learned potential PET-MAD ranked its faces and endings, and with D3 chose the arrangement, and but for magnetic metals and some other magnets set the film's thinning and inner displacements and each slab's far face, which DFT holds as they are. r²SCAN+rVV10 in our DFT code (PAW, 480 eV, dipole correction) relaxed up to 6 Å on each side of the interface, and the same atoms of each slab alone, for up to three pairs of endings. The values are those of the pair with the highest work of separation less the cost of its two cuts, which is the potential's less what the bare slabs gain in DFT. Band edges are those of the unstrained bulk crystals in HSE06, plus any spin–orbit shift from r²SCAN in VASP, lined up by the atoms' potentials in each slab's middle, and followed to the interface along any field there.", "check_against_measurements": {"summary": "The barriers were compared with published measurements on 249 pairs, whatever face was measured and with a pair's two barriers related by its measured gap, and were 0.45 eV off for electrons and 0.53 for holes (root mean square), with the largest misses on wide gaps. Their differences between two substrates under one metal beat predicting none, though for electrons only narrowly without the gaps of over 5 eV, but those between two metals on one substrate didn't: they were 0.44 eV off against 0.38, though 70% of those measured at 0.2 eV or more had the right sign. The works were compared with those of 62 pairs, mostly from liquid drops on ceramics or glass and then raised by 28% (the median by which the solid metals' calculated surface energies exceed their liquids' measured surface tensions), and were 0.76 J/m² too high on average, most of all on nitrides, SiC and diamond, and their differences were worse than predicting none (1.04 against 0.54 J/m²). The dipole is unchecked. Where two metals' barriers were calculated to differ by 0.65 eV or more, the measured difference was typically a third of that, so a ranking of metals is the calculation's, and may not hold in real contacts. The 25 electron barriers that were calculated at 0.6 eV or less, with 1.5 eV or more for holes, were 0.5 eV too low on average. About a fifth of the library was added after this comparison: most of its magnets, ordered alloys and semimetals, every crystal of over 24 atoms, and those with Pr, Nd or a noble gas. Eleven electron barriers with those metals, seven of them Cr's, were then 0.77 eV off, or 0.43 without Cr on BN, which was 2.2 eV too low. Three more were stopped unfinished.", "properties": {"electron barrier": {"bar": "missed, with an error in a change of substrate of 0.63 eV, against a bar of 0.40 and 1.31 for predicting no change", "least_change_taken_as_resolved": "0.65 eV"}, "hole barrier": {"bar": "missed, with an error in a change of substrate of 0.80 eV, against a bar of 0.40 and 1.71 for predicting no change", "least_change_taken_as_resolved": "0.8 eV"}}, "failed": {"a barrier's change between two metals on one substrate": "an error of 0.44 eV, against a bar of 0.40 and 0.38 for predicting no change", "work of separation": "an error in a change of 1.04 J/m², against a bar of 0.45 and 0.54 for predicting no change"}}, "known_limit": "Against measurements of liquid metals on crystals with a gap, this method's works of separation did worse than predicting no change. They are those of ideal, clean faces, and can be many times the measured ones, above all on diamond, SiC and nitrides. Our DFT code often warns that a k-mesh, which is shifted off Γ, lacks the crystal's symmetry. For 107 bulk crystals with that warning, the HSE06 gaps were within 0.1 eV of VASP's. Its effect on the slabs is untested.", "warnings": ["This is the B form of Ta₂O₅, which is made under pressure, and not the form of usual films.", "Nothing tests how far the two crystals would react in time, or whether this interface could be grown. Other faces, endings or oxygen contents can give very different values."], "substrate": {"formula": "Ta2O5", "space_group": "C2/c", "lattice_lengths_A": [12.798, 4.838, 5.511], "face": "(100)", "cells_in_the_ending": 1, "outer_planes_before_relaxing": "O₂, Ta₂ at 0.8 Å, O₂ at 1.2 Å, O₂ at 2.5 Å", "on_the_relaxed_bare_face": "each element's outermost atom lies at a depth of 0.0 Å for O and 0.8 Å for Ta", "hse06_gap_eV": 4.69, "r2scan_rvv10_gap_without_spin_orbit_coupling_eV": 3.68, "spin_orbit_coupling_included": true, "bare_ionisation_energy_eV": 8.87, "bare_electron_affinity_eV": 4.18}, "film": {"formula": "HfIr3", "space_group": "Pm-3m", "lattice_lengths_A": [3.926, 3.926, 3.926], "face": "(111)", "cells_in_the_ending": 1, "outer_planes_before_relaxing": "HfIr₃, HfIr₃ at 2.3 Å", "on_the_relaxed_bare_face": "each element's outermost atom lies at a depth of 0.0 Å for Hf and 0.0 Å for Ir", "note": "The lattice lengths are the unstrained crystal's, and the bare levels the strained film's.", "bare_work_function_eV": 4.92}, "fit": "2 cells of HfIr₃(111) on 2 of Ta₂O₅(100), with [10-1] along [001], in 53.3 Å² and 132 atoms; the film is strained by +0.6% and −0.7% in the plane and +0.2% along its normal", "values": {"electron_barrier_eV": 1.22, "hole_barrier_eV": 3.47, "work_of_separation_J_per_m2": 1.9, "shortest_distance_across_A": 2.05, "interface_dipole_eV": -0.48}, "standard_errors": {}, "definitions": {"electron_barrier_eV": "The substrate's conduction edge less the Fermi level.", "hole_barrier_eV": "The Fermi level less the substrate's valence edge.", "work_of_separation_J_per_m2": "The energy to part the interface into two relaxed slabs, with the film still strained.", "shortest_distance_across_A": "The shortest distance between an atom of the substrate and one of the film.", "interface_dipole_eV": "How far joining raises the film's levels against the substrate's, from where a common vacuum level puts them."}, "search": ["the learned potential PET-MAD, with D3's dispersion, relaxed 32 placings, and has a work of separation of 2.04 J/m² for this one", "Ta₂O₅ ends, before relaxing and in one cell of its face, in O₂, Ta₂ at 0.8 Å, O₂ at 1.2 Å, O₂ at 2.5 Å", "HfIr₃ ends, before relaxing and in one cell of its face, in HfIr₃, HfIr₃ at 2.3 Å"], "other_endings": [], "bonding": "shortest distance across 2.05 Å (Hf–O, the film's atom first); contacts within 1.17 times their covalent radii and 0.7 Å of both atoms' shortest: Hf–O 3.8 per nm² at 2.05–2.06 Å, Ir–O 5.6 per nm² at 2.11–2.34 Å, Ir–Ta 5.6 per nm² at 2.68–3.22 Å", "structure": {"cell_A": [[0.0, 5.511, 0.0], [-9.676, 0.0, 0.0], [0.0, 0.0, 44.8]], "symbols": "O O Ta Ta O O O O O O Ta Ta O O O O Ta Ta O O O O O O Ta Ta O O O O Ta Ta O O O O O O Ta Ta O O O O Ta Ta O O O O O O Ta Ta O O O O Ta Ta O O O O O O Ta Ta O O O O Ta Ta O O O O O O Ta Ta O O Hf Ir Ir Ir Hf Ir Ir Ir Hf Ir Ir Ir Hf Ir Ir Ir Hf Ir Ir Ir Hf Ir Ir Ir Hf Ir Ir Ir Hf Ir Ir Ir Hf Ir Ir Ir Hf Ir Ir Ir Hf Ir Ir Ir Hf Ir Ir Ir", "substrate_atoms": 84, "positions_from_the_learned_potential_A": [[-4.7, 5.14, 7.0], [-0.15, 2.39, 7.0], [-3.76, 3.65, 7.8], [-1.08, 0.89, 7.8], [-2.57, 2.12, 7.81], [-2.28, 4.88, 7.81], [-0.5, 0.99, 9.6], [-4.35, 3.74, 9.6], [-2.14, 2.86, 10.94], [-2.7, 0.11, 10.94], [-1.19, 1.34, 11.33], [-3.64, 4.09, 11.33], [-0.35, 5.05, 12.15], [-4.49, 2.29, 12.15], [-2.07, 1.22, 13.25], [-2.77, 3.98, 13.25], [-1.23, 4.94, 14.07], [-3.61, 2.19, 14.07], [-0.27, 3.41, 14.45], [-4.56, 0.66, 14.45], [-2.88, 2.55, 15.8], [-1.96, 5.3, 15.8], [-4.56, 4.44, 17.14], [-0.27, 1.68, 17.14], [-3.61, 2.91, 17.53], [-1.23, 0.15, 17.53], [-2.77, 1.12, 18.35], [-2.07, 3.88, 18.35], [-4.48, 2.81, 19.48], [-0.36, 0.06, 19.47], [-3.63, 0.98, 20.18], [-1.21, 3.73, 20.19], [-2.71, 4.97, 20.68], [-2.13, 2.21, 20.68], [-0.41, 4.1, 21.92], [-4.45, 1.4, 21.89], [-2.08, 0.52, 23.34], [-2.74, 3.26, 23.42], [-1.21, 4.36, 23.57], [-3.64, 1.58, 23.54], [-0.37, 2.73, 24.47], [-4.45, 5.49, 24.4], [-9.54, 5.14, 7.0], [-4.99, 2.39, 7.0], [-8.6, 3.65, 7.8], [-5.92, 0.89, 7.8], [-7.41, 2.12, 7.81], [-7.12, 4.88, 7.81], [-5.33, 0.99, 9.6], [-9.18, 3.74, 9.6], [-6.98, 2.86, 10.94], [-7.54, 0.11, 10.94], [-6.03, 1.34, 11.33], [-8.48, 4.09, 11.33], [-5.19, 5.05, 12.15], [-9.33, 2.29, 12.15], [-6.91, 1.22, 13.25], [-7.6, 3.98, 13.25], [-6.07, 4.94, 14.07], [-8.44, 2.19, 14.07], [-5.11, 3.41, 14.45], [-9.4, 0.66, 14.45], [-7.72, 2.55, 15.8], [-6.8, 5.3, 15.8], [-9.4, 4.44, 17.14], [-5.11, 1.68, 17.14], [-8.44, 2.91, 17.53], [-6.07, 0.15, 17.53], [-7.6, 1.12, 18.35], [-6.91, 3.88, 18.35], [-9.34, 2.78, 19.46], [-5.19, 0.03, 19.47], [-8.46, 1.0, 20.26], [-6.01, 3.77, 20.36], [-7.55, 4.97, 20.63], [-6.98, 2.23, 20.67], [-5.51, 4.19, 22.15], [-9.06, 1.3, 22.08], [-7.01, 0.54, 24.24], [-7.56, 3.24, 23.56], [-6.03, 4.34, 24.07], [-8.54, 1.67, 23.86], [-5.02, 2.63, 24.47], [-9.51, 5.39, 24.49], [-7.98, 2.41, 37.78], [-5.56, 3.78, 37.8], [-7.97, 5.16, 37.8], [-5.56, 1.02, 37.8], [-6.38, 5.17, 35.6], [-8.8, 3.78, 35.59], [-6.38, 2.41, 35.59], [-8.8, 1.03, 35.59], [-9.61, 5.17, 33.31], [-7.2, 1.03, 33.31], [-9.61, 2.41, 33.31], [-7.2, 3.79, 33.31], [-8.01, 2.41, 31.05], [-5.6, 3.78, 31.03], [-8.0, 5.16, 31.04], [-5.6, 1.02, 31.03], [-6.41, 5.15, 28.75], [-8.85, 3.79, 28.8], [-6.42, 2.38, 28.76], [-8.82, 1.04, 28.74], [-9.64, 5.21, 26.54], [-7.19, 1.01, 26.46], [-4.68, 5.17, 26.48], [-7.2, 3.77, 26.56], [-3.14, 5.16, 37.78], [-0.72, 1.03, 37.8], [-3.13, 2.4, 37.8], [-0.72, 3.78, 37.8], [-1.55, 2.41, 35.6], [-3.96, 1.03, 35.59], [-1.54, 5.16, 35.59], [-3.96, 3.79, 35.59], [-4.78, 2.41, 33.31], [-2.36, 3.79, 33.31], [-4.78, 5.17, 33.31], [-2.36, 1.03, 33.31], [-3.18, 5.17, 31.05], [-0.75, 1.03, 31.04], [-3.17, 2.41, 31.05], [-0.76, 3.78, 31.05], [-1.57, 2.4, 28.8], [-4.0, 1.03, 28.78], [-1.57, 5.15, 28.8], [-4.01, 3.8, 28.77], [-4.83, 2.44, 26.54], [-2.34, 3.78, 26.58], [-9.6, 2.46, 26.52], [-2.39, 1.11, 26.58]], "relaxed_positions_A": [[-4.7, 5.14, 7.0], [-0.15, 2.39, 7.0], [-3.76, 3.65, 7.8], [-1.08, 0.89, 7.8], [-2.57, 2.12, 7.81], [-2.28, 4.88, 7.81], [-0.5, 0.99, 9.6], [-4.35, 3.74, 9.6], [-2.14, 2.86, 10.94], [-2.7, 0.11, 10.94], [-1.19, 1.34, 11.33], [-3.64, 4.09, 11.33], [-0.35, 5.05, 12.15], [-4.49, 2.29, 12.15], [-2.07, 1.22, 13.25], [-2.77, 3.98, 13.25], [-1.23, 4.94, 14.07], [-3.61, 2.19, 14.07], [-0.27, 3.41, 14.45], [-4.56, 0.66, 14.45], [-2.88, 2.55, 15.8], [-1.96, 5.3, 15.8], [-4.56, 4.44, 17.14], [-0.27, 1.68, 17.14], [-3.61, 2.91, 17.53], [-1.23, 0.15, 17.53], [-2.77, 1.12, 18.35], [-2.07, 3.88, 18.35], [-4.48, 2.82, 19.48], [-0.36, 0.06, 19.45], [-3.65, 1.01, 20.22], [-1.2, 3.76, 20.23], [-2.7, 5.0, 20.66], [-2.13, 2.24, 20.67], [-0.43, 4.08, 21.96], [-4.43, 1.38, 21.93], [-2.09, 0.51, 23.36], [-2.73, 3.24, 23.45], [-1.22, 4.37, 23.64], [-3.64, 1.57, 23.61], [-0.32, 2.72, 24.47], [-4.49, 5.45, 24.39], [-9.54, 5.14, 7.0], [-4.99, 2.39, 7.0], [-8.6, 3.65, 7.8], [-5.92, 0.89, 7.8], [-7.41, 2.12, 7.81], [-7.12, 4.88, 7.81], [-5.33, 0.99, 9.6], [-9.18, 3.74, 9.6], [-6.98, 2.86, 10.94], [-7.54, 0.11, 10.94], [-6.03, 1.34, 11.33], [-8.48, 4.09, 11.33], [-5.19, 5.05, 12.15], [-9.33, 2.29, 12.15], [-6.91, 1.22, 13.25], [-7.6, 3.98, 13.25], [-6.07, 4.94, 14.07], [-8.44, 2.19, 14.07], [-5.11, 3.41, 14.45], [-9.4, 0.66, 14.45], [-7.72, 2.55, 15.8], [-6.8, 5.3, 15.8], [-9.4, 4.44, 17.14], [-5.11, 1.68, 17.14], [-8.44, 2.91, 17.53], [-6.07, 0.15, 17.53], [-7.6, 1.12, 18.35], [-6.91, 3.88, 18.35], [-9.34, 2.8, 19.45], [-5.19, 0.04, 19.47], [-8.45, 1.02, 20.24], [-5.99, 3.79, 20.41], [-7.55, 4.99, 20.64], [-6.98, 2.24, 20.67], [-5.49, 4.15, 22.15], [-9.15, 1.3, 22.02], [-7.02, 0.59, 24.18], [-7.57, 3.26, 23.45], [-6.1, 4.37, 24.18], [-8.54, 1.7, 23.74], [-5.05, 2.64, 24.47], [-9.5, 5.44, 24.49], [-7.95, 2.48, 37.78], [-5.53, 3.86, 37.8], [-7.94, 5.23, 37.81], [-5.53, 1.1, 37.8], [-6.36, 5.24, 35.6], [-8.77, 3.86, 35.59], [-6.35, 2.48, 35.59], [-8.77, 1.11, 35.59], [-9.59, 5.24, 33.32], [-7.17, 1.11, 33.32], [-9.59, 2.48, 33.32], [-7.17, 3.86, 33.32], [-7.99, 2.48, 31.06], [-5.57, 3.85, 31.03], [-7.98, 5.24, 31.04], [-5.57, 1.1, 31.02], [-6.4, 5.22, 28.74], [-8.84, 3.87, 28.81], [-6.39, 2.46, 28.77], [-8.81, 1.12, 28.76], [-9.61, 5.29, 26.53], [-7.16, 1.08, 26.47], [-4.66, 5.24, 26.51], [-7.22, 3.79, 26.55], [-3.11, 5.24, 37.78], [-0.69, 1.1, 37.8], [-3.1, 2.48, 37.81], [-0.69, 3.85, 37.8], [-1.52, 2.48, 35.6], [-3.93, 1.1, 35.59], [-1.52, 5.24, 35.59], [-3.93, 3.86, 35.59], [-4.75, 2.48, 33.32], [-2.33, 3.86, 33.32], [-4.75, 5.24, 33.32], [-2.33, 1.11, 33.32], [-3.15, 5.24, 31.05], [-0.73, 1.11, 31.04], [-3.15, 2.48, 31.05], [-0.73, 3.87, 31.06], [-1.56, 2.48, 28.8], [-3.97, 1.11, 28.78], [-1.55, 5.24, 28.79], [-4.0, 3.86, 28.77], [-4.82, 2.51, 26.52], [-2.32, 3.85, 26.58], [-9.6, 2.54, 26.54], [-2.4, 1.21, 26.56]], "largest_force_eV_per_A": 0.058}, "run_times": ["structure search with the learned potential PET-MAD and D3 (132 atoms): 502 s on 16 vCPUs (AMD EPYC).", "r²SCAN+rVV10 potentials and edges of a bulk crystal in our DFT code (14 atoms): 9 s on 16 vCPUs (Intel Xeon).", "HSE06 band edges of a bulk crystal in our DFT code (14 atoms): 10 s on 16 vCPUs (AMD EPYC).", "r²SCAN+rVV10 relaxation of a slab in our DFT code, 3 runs (48 to 132 atoms): 54 to 645 s each on 16 vCPUs (AMD EPYC).", "r²SCAN+rVV10 single point of a slab in our DFT code, 3 runs (48 to 132 atoms): 47 to 357 s each on 16 vCPUs (AMD EPYC)."]}